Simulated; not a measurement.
{"material": "P2₁/m TaSe₃(001) on I4/mmm Bi₂O₂Se(103)", "family": "metals on semiconductors and insulators", "design": {"substrate": "Bi2O2Se", "film": "TaSe3", "fit": 1}, "method": "One abrupt interface between two stoichiometric slabs in vacuum, at 0 K, with the film strained to the substrate. Indices are on the axes of each space group's standard setting. Each crystal was relaxed beforehand in r²SCAN+rVV10 in VASP. The learned potential PET-MAD ranked its faces and endings, and with D3 chose the arrangement, and but for magnetic metals and some other magnets set the film's thinning and inner displacements and each slab's far face, which DFT holds as they are. r²SCAN+rVV10 in our DFT code (PAW, 480 eV, dipole correction) relaxed up to 6 Å on each side of the interface, and the same atoms of each slab alone, for up to three pairs of endings. The values are those of the pair with the highest work of separation less the cost of its two cuts, which is the potential's less what the bare slabs gain in DFT. Band edges are those of the unstrained bulk crystals in HSE06, plus any spin–orbit shift, lined up by the atoms' potentials in each slab's middle, and followed to the interface along any field there. The spin–orbit shifts of Bi₂O₂Se are HSE06's own, on that build. They're how far the whole zone's edges move, against the mean potential, when the coupling is turned on.", "check_against_measurements": {"summary": "The barriers were compared with published measurements on 249 pairs, whatever face was measured and with a pair's two barriers related by its measured gap, and were 0.45 eV off for electrons and 0.53 for holes (root mean square), with the largest misses on wide gaps. Their differences between two substrates under one metal beat predicting none, though for electrons only narrowly without the gaps of over 5 eV, but those between two metals on one substrate didn't: they were 0.44 eV off against 0.38, though 70% of those measured at 0.2 eV or more had the right sign. The works were compared with those of 62 pairs, mostly from liquid drops on ceramics or glass and then raised by 28% (the median by which the solid metals' calculated surface energies exceed their liquids' measured surface tensions), and were 0.76 J/m² too high on average, most of all on nitrides, SiC and diamond, and their differences were worse than predicting none (1.04 against 0.54 J/m²). The dipole is unchecked. Where two metals' barriers were calculated to differ by 0.65 eV or more, the measured difference was typically a third of that, so a ranking of metals is the calculation's, and may not hold in real contacts. The 25 electron barriers that were calculated at 0.6 eV or less, with 1.5 eV or more for holes, were 0.5 eV too low on average. About a fifth of the library was added after this comparison: most of its magnets, ordered alloys and semimetals, every crystal of over 24 atoms, and those with Pr, Nd or a noble gas. Eleven electron barriers with those metals, seven of them Cr's, were then 0.77 eV off, or 0.43 without Cr on BN, which was 2.2 eV too low. Three more were stopped unfinished.", "properties": {"electron barrier": {"bar": "missed, with an error in a change of substrate of 0.63 eV, against a bar of 0.40 and 1.31 for predicting no change", "least_change_taken_as_resolved": "0.65 eV"}, "hole barrier": {"bar": "missed, with an error in a change of substrate of 0.80 eV, against a bar of 0.40 and 1.71 for predicting no change", "least_change_taken_as_resolved": "0.8 eV"}}, "failed": {"a barrier's change between two metals on one substrate": "an error of 0.44 eV, against a bar of 0.40 and 0.38 for predicting no change", "work of separation": "an error in a change of 1.04 J/m², against a bar of 0.45 and 0.54 for predicting no change"}}, "known_limit": "Against measurements of liquid metals on crystals with a gap, this method's works of separation did worse than predicting no change. They are those of ideal, clean faces, and can be many times the measured ones, above all on diamond, SiC and nitrides. Our DFT code often warns that a k-mesh, which is shifted off Γ, lacks the crystal's symmetry. For 107 bulk crystals with that warning, the HSE06 gaps were within 0.1 eV of VASP's. Its effect on the slabs is untested.", "warnings": ["Nothing tests how far the two crystals would react in time, or whether this interface could be grown. Other faces, endings or oxygen contents can give very different values."], "caution": "Some of these results are doubtful; see the notes after them.", "substrate": {"formula": "Bi2O2Se", "space_group": "I4/mmm", "lattice_lengths_A": [3.884, 3.884, 12.224], "face": "(103)", "cells_in_the_ending": 1, "outer_planes_before_relaxing": "O, BiSe at 0.6 Å, Bi at 0.9 Å, O at 1.4 Å", "on_the_relaxed_bare_face": "each element's outermost atom lies at a depth of 0.0 Å for O, 0.6 Å for Bi and 0.8 Å for Se", "hse06_gap_eV": 0.86, "r2scan_rvv10_gap_without_spin_orbit_coupling_eV": 0.85, "spin_orbit_coupling_included": true, "bare_ionisation_energy_eV": 5.47, "bare_electron_affinity_eV": 4.62}, "film": {"formula": "TaSe3", "space_group": "P2_1/m", "lattice_lengths_A": [9.876, 3.516, 10.539], "face": "(001)", "cells_in_the_ending": 1, "outer_planes_before_relaxing": "Se, Se₂ at 0.6 Å, Ta at 1.1 Å, Ta at 2.5 Å", "on_the_relaxed_bare_face": "each element's outermost atom lies at a depth of 0.0 Å for Se and 1.5 Å for Ta", "note": "The lattice lengths are the unstrained crystal's, and the bare levels the strained film's.", "bare_work_function_eV": 5.6}, "fit": "3 cells of TaSe₃(001) on 3 of Bi₂O₂Se(103), with [1-10] along [3-3-1], in 98.4 Å² and 216 atoms; the film is strained by −1.7% and −3.9% in the plane and +2.6% along its normal", "values": {"electron_barrier_eV": null, "hole_barrier_eV": null, "work_of_separation_J_per_m2": 0.38, "shortest_distance_across_A": 2.45, "interface_dipole_eV": null}, "standard_errors": {"electron_barrier_eV": null, "hole_barrier_eV": null, "interface_dipole_eV": null}, "definitions": {"electron_barrier_eV": "The substrate's conduction edge less the Fermi level.", "hole_barrier_eV": "The Fermi level less the substrate's valence edge.", "work_of_separation_J_per_m2": "The energy to part the interface into two relaxed slabs, with the film still strained.", "shortest_distance_across_A": "The shortest distance between an atom of the substrate and one of the film.", "interface_dipole_eV": "How far joining raises the film's levels against the substrate's, from where a common vacuum level puts them.", "standard_errors": "Rough allowances for tied endings, a field in a slab, charge in r²SCAN's bands or a semimetal's gap on the k-mesh. They aren't statistical, and leave out the method's own error."}, "search": ["the learned potential PET-MAD, with D3's dispersion, relaxed 32 placings, and has a work of separation of 0.42 J/m² for this one", "Bi₂O₂Se ends, before relaxing and in one cell of its face, in O, BiSe at 0.6 Å, Bi at 0.9 Å, O at 1.4 Å", "TaSe₃ ends, before relaxing and in one cell of its face, in Se, Se₂ at 0.6 Å, Ta at 1.1 Å, Ta at 2.5 Å"], "other_endings": [], "bonding": "shortest distance across 2.45 Å (Se–Se, the film's atom first); contacts within 1.17 times their covalent radii and 0.7 Å of both atoms' shortest: Se–Se 1.0 per nm² at 2.45 Å, Se–Bi 2.0 per nm² at 2.88–2.98 Å", "structure": {"cell_A": [[-5.827, -8.444, 0.0], [5.827, -8.444, 0.0], [0.0, 0.0, 56.0]], "symbols": "O Bi Se Bi O O Bi Se Bi O O Bi Se Bi O O Bi Se Bi O O Bi Se Bi O O Bi Se Bi O O Bi Se Bi O O Bi Se Bi O O Bi Se Bi O O Bi Se Bi O O Bi Se Bi O O Bi Se Bi O O Bi Se Bi O O Bi Se Bi O O Bi Se Bi O O Bi Se Bi O O Bi Se Bi O O Bi Se Bi O O Bi Se Bi O O Bi Se Bi O O Bi Se Bi O O Bi Se Bi O O Bi Se Bi O O Bi Se Bi O Se Se Se Ta Ta Se Se Se Se Se Se Ta Ta Se Se Se Se Se Se Ta Ta Se Se Se Se Se Se Ta Ta Se Se Se Se Se Se Ta Ta Se Se Se Se Se Se Ta Ta Se Se Se Se Se Se Ta Ta Se Se Se Se Se Se Ta Ta Se Se Se Se Se Se Ta Ta Se Se Se Se Se Se Ta Ta Se Se Se Se Se Se Ta Ta Se Se Se Se Se Se Ta Ta Se Se Se", "substrate_atoms": 120, "positions_from_the_learned_potential_A": [[-0.03, -1.76, 6.79], [-0.02, -4.0, 7.32], [-1.95, -6.45, 7.58], [3.8, -9.37, 7.62], [-1.96, -3.07, 8.12], [-0.01, -4.31, 9.51], [-0.0, -6.6, 9.91], [0.03, -0.81, 10.14], [-1.95, -3.46, 10.46], [-1.95, -5.65, 10.93], [-0.0, -7.04, 12.3], [3.88, -9.29, 12.83], [-0.0, -3.49, 13.0], [-1.94, -6.13, 13.17], [-1.94, -8.38, 13.7], [3.88, -9.72, 15.11], [-1.94, -3.53, 15.64], [-0.0, -6.17, 15.81], [-0.0, -0.36, 15.98], [-0.0, -2.62, 16.51], [-1.94, -3.96, 17.92], [-1.94, -6.21, 18.45], [3.88, -8.85, 18.62], [-0.0, -3.04, 18.79], [-0.0, -5.3, 19.32], [-1.94, -6.64, 20.73], [-0.0, -0.44, 21.27], [-1.94, -3.08, 21.43], [-0.0, -5.72, 21.6], [-0.0, -7.98, 22.14], [0.01, -0.89, 23.51], [0.01, -3.09, 23.98], [-1.89, -5.8, 24.26], [0.06, -8.45, 24.4], [3.87, -10.72, 24.93], [0.04, -3.5, 26.25], [-0.01, -5.69, 26.71], [-1.96, -8.45, 27.36], [3.88, -11.04, 27.13], [-1.83, -4.81, 27.51], [-1.97, -10.2, 6.79], [-1.97, -12.44, 7.32], [1.93, -6.45, 7.58], [-3.96, -9.37, 7.62], [1.92, -3.07, 8.12], [-1.95, -12.75, 9.51], [3.88, -6.6, 9.91], [-1.92, -9.25, 10.14], [1.93, -3.46, 10.46], [1.93, -5.65, 10.93], [3.88, -7.04, 12.3], [-3.88, -9.29, 12.83], [-1.94, -11.93, 13.0], [1.94, -6.13, 13.17], [1.94, -8.38, 13.7], [-3.88, -9.72, 15.11], [1.94, -3.53, 15.64], [3.88, -6.17, 15.81], [-1.94, -8.81, 15.98], [-1.94, -11.06, 16.51], [1.94, -3.96, 17.92], [1.94, -6.21, 18.45], [-3.88, -8.85, 18.62], [-1.94, -11.49, 18.79], [-1.94, -13.74, 19.32], [1.94, -6.64, 20.73], [-1.94, -8.89, 21.27], [1.94, -3.08, 21.43], [3.88, -5.72, 21.6], [3.88, -7.98, 22.14], [-1.92, -9.34, 23.52], [-1.98, -11.5, 23.98], [1.97, -5.8, 24.26], [3.83, -8.4, 24.57], [-3.87, -10.63, 24.92], [-2.02, -11.96, 26.29], [3.79, -5.65, 26.86], [1.96, -8.62, 26.89], [-3.94, -11.06, 27.14], [1.88, -4.83, 27.69], [1.91, -10.2, 6.79], [1.92, -12.44, 7.32], [-0.01, -14.9, 7.58], [-0.08, -9.37, 7.62], [-0.02, -11.51, 8.12], [1.93, -12.75, 9.51], [-3.89, -6.6, 9.91], [1.97, -9.25, 10.14], [-0.01, -11.91, 10.46], [-0.01, -14.09, 10.93], [-3.88, -7.04, 12.3], [-0.0, -9.29, 12.83], [1.94, -11.93, 13.0], [-0.0, -14.57, 13.17], [-0.0, -16.82, 13.7], [-0.0, -9.72, 15.11], [-0.0, -11.97, 15.64], [-3.88, -6.17, 15.81], [1.94, -8.81, 15.98], [1.94, -11.06, 16.51], [-0.0, -12.4, 17.92], [-0.0, -14.65, 18.45], [-0.0, -8.85, 18.62], [1.94, -11.49, 18.79], [1.94, -13.74, 19.32], [-0.0, -15.08, 20.73], [1.94, -8.89, 21.27], [-0.0, -11.53, 21.43], [-3.88, -5.72, 21.6], [-3.88, -7.98, 22.14], [1.91, -9.37, 23.5], [1.92, -11.61, 24.02], [0.02, -14.26, 24.23], [-4.04, -8.32, 24.45], [-0.02, -10.71, 24.88], [1.92, -11.99, 26.39], [-3.94, -5.71, 27.05], [0.0, -0.11, 26.85], [0.0, -11.08, 27.15], [-0.1, -13.28, 27.65], [1.16, -4.18, 49.21], [-2.09, -10.83, 48.44], [-0.76, -7.82, 48.1], [1.2, -2.07, 47.76], [-0.61, -9.78, 46.38], [1.36, -4.05, 46.07], [-0.02, -7.28, 45.81], [-3.1, -9.43, 45.68], [-0.69, -9.82, 43.61], [2.07, -3.54, 43.53], [0.63, -6.77, 43.16], [-3.19, -9.48, 42.93], [0.8, -8.74, 41.45], [-3.0, -11.38, 41.19], [-1.74, -8.43, 40.86], [1.17, -6.39, 40.32], [0.47, -8.94, 38.63], [1.43, -4.08, 38.08], [-3.13, -9.58, 37.75], [0.84, -6.6, 37.5], [-2.95, -11.48, 36.01], [1.0, -8.56, 35.79], [-2.38, -8.98, 35.41], [0.37, -2.69, 35.33], [-3.05, -11.53, 33.26], [1.64, -8.05, 33.15], [-1.62, -8.42, 32.73], [0.29, -2.75, 32.55], [-1.51, -10.49, 31.22], [2.37, -7.53, 30.83], [-4.03, -10.14, 30.47], [-1.38, -8.26, 29.74], [3.1, -7.0, 49.21], [-0.15, -13.65, 48.44], [1.18, -10.63, 48.1], [3.15, -4.89, 47.76], [1.34, -12.59, 46.38], [3.3, -6.86, 46.07], [1.93, -10.09, 45.81], [-1.16, -12.24, 45.68], [1.26, -12.64, 43.61], [4.01, -6.35, 43.53], [2.57, -9.59, 43.16], [-1.24, -12.3, 42.93], [2.74, -11.55, 41.45], [-1.06, -14.2, 41.19], [0.2, -11.25, 40.86], [3.12, -9.2, 40.32], [2.41, -11.76, 38.63], [3.37, -6.9, 38.08], [-1.19, -12.39, 37.75], [2.78, -9.41, 37.5], [-1.01, -14.29, 36.01], [2.94, -11.38, 35.79], [-0.44, -11.79, 35.41], [2.31, -5.5, 35.33], [-1.11, -14.36, 33.27], [3.58, -10.88, 33.17], [0.23, -11.31, 32.96], [2.23, -5.56, 32.55], [0.39, -13.28, 31.27], [4.35, -10.33, 30.82], [-2.08, -12.94, 30.49], [0.72, -11.0, 30.05], [-0.78, -1.37, 49.21], [-4.04, -8.02, 48.44], [-2.7, -5.0, 48.1], [5.09, -7.7, 47.76], [-2.55, -6.96, 46.38], [-0.58, -1.23, 46.07], [-1.96, -4.46, 45.81], [0.79, -15.06, 45.68], [-2.63, -7.01, 43.61], [0.13, -0.73, 43.53], [-1.31, -3.96, 43.16], [0.7, -15.11, 42.93], [-1.14, -5.92, 41.45], [-4.94, -8.57, 41.19], [-3.68, -5.62, 40.86], [-0.77, -3.57, 40.32], [-1.47, -6.13, 38.63], [-0.51, -1.27, 38.08], [0.75, -15.21, 37.75], [-1.1, -3.78, 37.5], [-4.89, -8.67, 36.01], [-0.95, -5.75, 35.79], [1.51, -14.61, 35.41], [4.26, -8.32, 35.33], [-4.99, -8.73, 33.25], [-0.3, -5.24, 33.14], [-3.63, -5.69, 32.88], [4.16, -8.38, 32.55], [-3.53, -7.65, 31.18], [0.43, -4.73, 30.83], [-0.19, -15.75, 30.48], [-3.37, -5.46, 29.84]], "relaxed_positions_A": [[-0.03, -1.76, 6.79], [-0.02, -4.0, 7.32], [-1.95, -6.45, 7.58], [3.8, -9.37, 7.62], [-1.96, -3.07, 8.12], [-0.01, -4.31, 9.51], [-0.0, -6.6, 9.91], [0.03, -0.81, 10.14], [-1.95, -3.46, 10.46], [-1.95, -5.65, 10.93], [0.0, -7.04, 12.3], [3.88, -9.29, 12.83], [0.0, -3.49, 13.0], [-1.94, -6.13, 13.17], [-1.94, -8.38, 13.7], [3.88, -9.72, 15.11], [-1.94, -3.53, 15.64], [0.0, -6.17, 15.81], [0.0, -0.36, 15.98], [0.0, -2.62, 16.51], [-1.94, -3.96, 17.92], [-1.94, -6.21, 18.45], [3.88, -8.85, 18.62], [0.0, -3.04, 18.79], [0.0, -5.3, 19.32], [-1.94, -6.64, 20.73], [0.0, -0.44, 21.27], [-1.94, -3.08, 21.43], [0.0, -5.72, 21.6], [0.0, -7.98, 22.14], [0.02, -0.88, 23.51], [0.0, -3.09, 24.02], [-1.89, -5.8, 24.29], [0.06, -8.45, 24.39], [3.88, -10.71, 24.94], [0.05, -3.52, 26.26], [-0.02, -5.68, 26.75], [-1.99, -8.49, 27.43], [3.88, -10.98, 27.16], [-1.84, -4.81, 27.52], [-1.97, -10.2, 6.79], [-1.97, -12.44, 7.32], [1.93, -6.45, 7.58], [-3.96, -9.37, 7.62], [1.92, -3.07, 8.12], [-1.95, -12.75, 9.51], [3.88, -6.6, 9.91], [-1.92, -9.25, 10.14], [1.93, -3.46, 10.46], [1.93, -5.65, 10.93], [3.88, -7.04, 12.3], [-3.88, -9.29, 12.83], [-1.94, -11.93, 13.0], [1.94, -6.13, 13.17], [1.94, -8.38, 13.7], [-3.88, -9.72, 15.11], [1.94, -3.53, 15.64], [3.88, -6.17, 15.81], [-1.94, -8.81, 15.98], [-1.94, -11.06, 16.51], [1.94, -3.96, 17.92], [1.94, -6.21, 18.45], [-3.88, -8.85, 18.62], [-1.94, -11.49, 18.79], [-1.94, -13.74, 19.32], [1.94, -6.64, 20.73], [-1.94, -8.89, 21.27], [1.94, -3.08, 21.43], [3.88, -5.72, 21.6], [3.88, -7.98, 22.14], [-1.93, -9.34, 23.52], [-1.99, -11.5, 23.99], [1.96, -5.83, 24.29], [3.85, -8.39, 24.55], [-3.87, -10.64, 24.94], [-2.02, -11.99, 26.29], [3.8, -5.65, 26.92], [1.96, -8.66, 26.88], [-3.94, -11.07, 27.17], [1.88, -4.84, 27.7], [1.91, -10.2, 6.79], [1.92, -12.44, 7.32], [-0.01, -14.9, 7.58], [-0.08, -9.37, 7.62], [-0.02, -11.51, 8.12], [1.93, -12.75, 9.51], [-3.89, -6.6, 9.91], [1.97, -9.25, 10.14], [-0.01, -11.91, 10.46], [-0.01, -14.09, 10.93], [-3.88, -7.04, 12.3], [0.0, -9.29, 12.83], [1.94, -11.93, 13.0], [0.0, -14.57, 13.17], [0.0, -16.82, 13.7], [0.0, -9.72, 15.11], [0.0, -11.97, 15.64], [-3.88, -6.17, 15.81], [1.94, -8.81, 15.98], [1.94, -11.06, 16.51], [0.0, -12.4, 17.92], [0.0, -14.65, 18.45], [0.0, -8.85, 18.62], [1.94, -11.49, 18.79], [1.94, -13.74, 19.32], [0.0, -15.08, 20.73], [1.94, -8.89, 21.27], [0.0, -11.53, 21.43], [-3.88, -5.72, 21.6], [-3.88, -7.98, 22.14], [1.91, -9.37, 23.5], [1.92, -11.59, 24.05], [0.03, -14.29, 24.26], [-4.03, -8.34, 24.43], [-0.03, -10.72, 24.87], [1.92, -11.99, 26.39], [-3.91, -5.68, 27.05], [-0.02, -0.16, 26.85], [-0.0, -11.07, 27.14], [-0.08, -13.28, 27.67], [1.17, -4.14, 49.23], [-2.08, -10.79, 48.46], [-0.75, -7.78, 48.12], [1.22, -2.04, 47.78], [-0.59, -9.74, 46.4], [1.37, -4.01, 46.09], [-0.0, -7.24, 45.83], [-3.08, -9.39, 45.7], [-0.67, -9.79, 43.63], [2.08, -3.5, 43.55], [0.64, -6.73, 43.18], [-3.17, -9.45, 42.94], [0.81, -8.7, 41.46], [-2.99, -11.35, 41.21], [-1.73, -8.39, 40.88], [1.19, -6.35, 40.34], [0.48, -8.9, 38.64], [1.44, -4.05, 38.09], [-3.12, -9.54, 37.77], [0.85, -6.56, 37.51], [-2.94, -11.44, 36.03], [1.01, -8.52, 35.8], [-2.37, -8.94, 35.43], [0.38, -2.65, 35.35], [-3.06, -11.51, 33.26], [1.64, -8.03, 33.23], [-1.62, -8.38, 32.68], [0.26, -2.74, 32.54], [-1.51, -10.48, 31.2], [2.38, -7.49, 30.82], [-4.02, -10.09, 30.48], [-1.34, -8.2, 29.78], [3.11, -6.96, 49.23], [-0.14, -13.61, 48.46], [1.19, -10.59, 48.12], [3.16, -4.85, 47.78], [1.35, -12.55, 46.4], [3.32, -6.82, 46.09], [1.94, -10.05, 45.83], [-1.14, -12.2, 45.7], [1.27, -12.6, 43.63], [4.02, -6.32, 43.55], [2.59, -9.55, 43.18], [-1.23, -12.26, 42.94], [2.75, -11.52, 41.46], [-1.05, -14.16, 41.21], [0.22, -11.21, 40.88], [3.13, -9.17, 40.34], [2.42, -11.72, 38.64], [3.39, -6.86, 38.09], [-1.18, -12.35, 37.77], [2.79, -9.37, 37.51], [-1.0, -14.26, 36.03], [2.95, -11.34, 35.8], [-0.42, -11.76, 35.43], [2.33, -5.47, 35.35], [-1.13, -14.34, 33.28], [3.58, -10.85, 33.24], [0.22, -11.3, 32.95], [2.2, -5.55, 32.55], [0.38, -13.25, 31.24], [4.35, -10.3, 30.81], [-2.09, -12.91, 30.5], [0.71, -10.95, 30.04], [-0.77, -1.33, 49.23], [-4.02, -7.98, 48.46], [-2.69, -4.96, 48.12], [5.1, -7.66, 47.78], [-2.53, -6.92, 46.4], [-0.57, -1.19, 46.09], [-1.94, -4.42, 45.83], [0.8, -15.02, 45.7], [-2.62, -6.97, 43.63], [0.14, -0.69, 43.55], [-1.3, -3.92, 43.18], [0.71, -15.08, 42.94], [-1.13, -5.89, 41.46], [-4.93, -8.53, 41.21], [-3.67, -5.58, 40.88], [-0.76, -3.54, 40.34], [-1.46, -6.09, 38.64], [-0.5, -1.23, 38.09], [0.76, -15.17, 37.77], [-1.09, -3.74, 37.51], [-4.88, -8.63, 36.03], [-0.93, -5.71, 35.8], [1.52, -14.57, 35.43], [4.27, -8.28, 35.35], [-5.0, -8.7, 33.26], [-0.3, -5.21, 33.22], [-3.65, -5.66, 32.88], [4.14, -8.36, 32.55], [-3.55, -7.61, 31.16], [0.44, -4.68, 30.82], [-0.2, -15.71, 30.5], [-3.34, -5.41, 29.86]], "largest_force_eV_per_A": 0.045}, "notes_on_the_results": {"warnings": ["The Fermi level has reached r²SCAN's own conduction band, whose carriers hold it back, so the barriers are less sure. The edges are read just behind the relaxed atoms.", "In the joined cell, through much of the slab of TaSe₃, some distances between neighbours have changed by about 0.3 Å beyond any strain, so it may no longer have the structure that is named.", "The comparison with measurements had no search of the whole zone, and took every spin–orbit shift from r²SCAN, so it doesn't test how the edges of Bi₂O₂Se are found here."], "why_null": "Values of electron_barrier_eV, hole_barrier_eV and interface_dipole_eV that aren't known to be sound are left out."}, "run_times": ["structure search with the learned potential PET-MAD and D3 (216 atoms): 413 s on 16 vCPUs (AMD EPYC).", "r²SCAN+rVV10 potentials and edges of a bulk crystal in our DFT code (5 atoms): 5 s on 16 vCPUs (AMD EPYC).", "HSE06 band edges of a bulk crystal in our DFT code (5 atoms): 6 s on 16 vCPUs (AMD EPYC).", "r²SCAN+rVV10 relaxation of a slab in our DFT code, 3 runs (96 to 216 atoms): 167 to 2,178 s each on 16 vCPUs (AMD EPYC, Intel Xeon).", "r²SCAN+rVV10 single point of a slab in our DFT code (216 atoms): 497 s on 60 vCPUs (Intel Xeon).", "r²SCAN+rVV10 single point of a slab in our DFT code, 2 runs (96 to 120 atoms): 187 to 275 s each on 16 vCPUs (AMD EPYC).", "HSE06 band edges of Bi₂O₂Se, at listed points and over the zone, in our DFT code (5 atoms): 14 s on 16 vCPUs (AMD EPYC).", "HSE06 band edges of Bi₂O₂Se over the zone, without and with spin–orbit coupling, each started from r²SCAN, in our DFT code (5 atoms): 34 s on 16 vCPUs (Intel Xeon)."]}